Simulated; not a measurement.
{"title": "Ordered monolayers of R–PO(OH)₂ (R = 1H,1H,2H,2H-perfluorodecyl) on bare Mo(110)", "method": "Plane-wave PAW DFT in VASP 6.6.1, at 0 K with no vibrations. rev-vdW-DF2 relaxed the structures, and r²SCAN+rVV10, optB88-vdW and BEEF-vdW are single points on those. The three vdW-DFs use VASP's recommended PAW datasets at 500 eV, and r²SCAN+rVV10 harder ones at 600 eV. The single points have real-space projectors, a dipole correction and on a metal a finer mesh of k-points than the relaxations. Smearing is Gaussian, of 0.15 eV on a metal and otherwise 0.03, and energies are extrapolated to none. At each density, rigid molecules with extended chains were packed from random starts, the learned potential PET-MAD-S with D3 relaxed and varied the best of those, and DFT relaxed the lowest few. The free molecule is the lowest of up to four conformers, with its chain extended. A second search on the potential began from the lowest arrangements of the heads and their protons that it had found with ethyl tails.", "known_errors": "This kind of calculation missed our marks against measured monolayers, each of which was compared at its measured density, or else at the one with the lowest energy per molecule. For 33 layers the change of work function was off by 0.5 to 0.6 eV (69 to 87%, by the functional), mostly too negative, which is about as poor as guessing one value. Only 8 of those were measured from a clean face, and there rev-vdW-DF2 was off by 0.4 eV (56%). The tilts of 22 were off by 23° (109%), mostly too large. The thicknesses of 13 were off by 18%, and the densities of 18 by 19%, both mostly too small. The energies are unchecked. A second, harder search of 55 random layers found a packing over 0.1 eV lower for 3 of them, by up to 0.3 eV (16%). It moved their changes of work function, which depend strongly on the packing, by about 0.14 eV (12%) on average, and by up to 1.6 eV. Finer k-points moved 16 layers' energies by at most 0.02 eV (0.3% on average). The layer is a perfect crystal with at most three molecules in its cell, on a flat face. So small a cell can space the heads unevenly, which overstates a layer's crowding. A real layer has disordered chains, domains and pinholes, and may rebuild the face, as thiolates do on Cu, Ag and Au by binding adatoms. The search started from the stated form of the head, with acidic protons free to move, so another form may be lower. No barrier to forming the layer, or to its falling apart, was calculated. The energies leave out the entropy that a gas loses on binding, and any solvent, so they don't by themselves say which density forms. ", "face": {"name": "bare Mo(110)", "made": "The slab was cut from the bulk crystal, with 4 atomic layers. The lowest 2 are held at the bulk's places. It keeps the lattice constants of r²SCAN+rVV10, and was relaxed again in each layer's own cell."}, "molecule": {"formula": "C₁₀H₆F₁₇O₃P", "smiles": "OP(=O)(O)CCC(F)(F)C(F)(F)C(F)(F)C(F)(F)C(F)(F)C(F)(F)C(F)(F)C(F)(F)F", "R": "1H,1H,2H,2H-perfluorodecyl"}, "equation": "R–PO(OH)₂ → RPO₃H* + ½ H₂", "notation": "* marks what is on the face, and a negative energy is downhill from the clean face and the gas. A tilt is from the face's normal, and the thickness runs from the clean face's highest atom to each molecule's highest, both other than H, and is averaged over the cell's molecules. The change of work function is that of the vacuum level over the face, against that under the slab.", "layers": [{"molecules_per_nm²": 3.58, "area_per_molecule_Å²": 28.0, "molecules_in_the_cell": 1, "k_points": "8×8", "energy_of_the_equation_per_molecule_eV": {"rev-vdW-DF2": -3.36, "r²SCAN+rVV10": -3.72, "optB88-vdW": -3.97, "BEEF-vdW": -3.17}, "energy_per_area_in_rev-vdW-DF2_eV_per_nm²": -12.0, "change_of_work_function_eV": {"rev-vdW-DF2": -0.32, "r²SCAN+rVV10": -0.4, "optB88-vdW": -0.28, "BEEF-vdW": -0.18}, "work_function_of_the_clean_slab_eV": {"rev-vdW-DF2": 4.86, "r²SCAN+rVV10": 4.76, "optB88-vdW": 4.85, "BEEF-vdW": 4.79}, "tilt_of_each_tail_degrees": [28], "thickness_Å": 15.4, "gauche_bonds_within_the_cell's_tails": 0, "each_molecule's_bonds_to_the_face_Å": ["O–Mo 2.17, O–Mo 2.27, O–Mo 2.28"], "packings_relaxed_with_the_potential": 239, "DFT's_other_packings_above_it_eV_per_molecule": [0.12, 0.15]}, {"molecules_per_nm²": 2.86, "area_per_molecule_Å²": 34.9, "molecules_in_the_cell": 1, "k_points": "6×8", "energy_of_the_equation_per_molecule_eV": {"rev-vdW-DF2": -3.36, "r²SCAN+rVV10": -3.71, "optB88-vdW": -3.93, "BEEF-vdW": -3.14}, "energy_per_area_in_rev-vdW-DF2_eV_per_nm²": -9.6, "change_of_work_function_eV": {"rev-vdW-DF2": -0.84, "r²SCAN+rVV10": -0.9, "optB88-vdW": -0.82, "BEEF-vdW": -0.72}, "work_function_of_the_clean_slab_eV": {"rev-vdW-DF2": 4.85, "r²SCAN+rVV10": 4.76, "optB88-vdW": 4.84, "BEEF-vdW": 4.79}, "tilt_of_each_tail_degrees": [45], "thickness_Å": 13.1, "gauche_bonds_within_the_cell's_tails": 0, "each_molecule's_bonds_to_the_face_Å": ["O–Mo 2.25, O–Mo 2.27, O–Mo 2.31, O–Mo 2.36"], "packings_relaxed_with_the_potential": 240, "DFT's_other_packings_above_it_eV_per_molecule": [0.18, 0.27]}, {"molecules_per_nm²": 2.38, "area_per_molecule_Å²": 41.9, "molecules_in_the_cell": 1, "k_points": "8×5", "energy_of_the_equation_per_molecule_eV": {"rev-vdW-DF2": -3.27, "r²SCAN+rVV10": -3.61, "optB88-vdW": -3.81, "BEEF-vdW": -3.08}, "energy_per_area_in_rev-vdW-DF2_eV_per_nm²": -7.8, "change_of_work_function_eV": {"rev-vdW-DF2": -0.78, "r²SCAN+rVV10": -0.84, "optB88-vdW": -0.76, "BEEF-vdW": -0.66}, "work_function_of_the_clean_slab_eV": {"rev-vdW-DF2": 4.84, "r²SCAN+rVV10": 4.76, "optB88-vdW": 4.85, "BEEF-vdW": 4.8}, "tilt_of_each_tail_degrees": [52], "thickness_Å": 12.1, "gauche_bonds_within_the_cell's_tails": 0, "each_molecule's_bonds_to_the_face_Å": ["O–Mo 2.14, O–Mo 2.24, O–Mo 2.29"], "packings_relaxed_with_the_potential": 239, "DFT's_other_packings_above_it_eV_per_molecule": [0.12, 0.36]}], "between_the_densities": {"molecules_per_nm²_with_the_lowest_energy_per_molecule": {"rev-vdW-DF2": 3.58, "r²SCAN+rVV10": 3.58, "optB88-vdW": 3.58, "BEEF-vdW": 3.58}, "one_density_is_within_0.05_eV_of_the_lowest_in_every_method": true, "energy_of_each_added_molecule_eV": {"from 2.38 to 2.86 per nm²": {"rev-vdW-DF2": -3.8, "r²SCAN+rVV10": -4.2, "optB88-vdW": -4.5, "BEEF-vdW": -3.4}, "from 2.86 to 3.58 per nm²": {"rev-vdW-DF2": -3.4, "r²SCAN+rVV10": -3.8, "optB88-vdW": -4.2, "BEEF-vdW": -3.3}}, "note": "An added molecule's energy is a small difference between two layers, which magnifies their errors several times."}, "structure_of_one_layer": {"molecules_per_nm²": 3.58, "cell_Å": [[-5.446, 0.0, 0.0], [-0.908, -5.134, 0.0], [0.0, 0.0, 42.0]], "atoms_Å": ["Mo -3.63 -1.28 1.00 held", "Mo -2.72 0.00 3.22 held", "Mo -2.74 -3.85 5.44", "Mo -1.83 -2.59 7.73", "Mo -0.91 -1.28 1.00 held", "Mo 0.00 0.00 3.22 held", "Mo -5.47 -3.83 5.47", "Mo -4.44 -2.54 7.62", "Mo -2.72 -3.85 1.00 held", "Mo -1.82 -2.57 3.22 held", "Mo -0.90 -1.30 5.47", "Mo -0.05 0.02 7.61", "Mo -5.45 -3.85 1.00 held", "Mo -4.54 -2.57 3.22 held", "Mo -3.62 -1.29 5.46", "Mo -2.71 0.05 7.54", "O 0.60 -1.20 9.41", "P -0.52 -1.54 10.45", "O -1.64 -2.42 9.88", "O -1.05 -0.18 11.09", "C 0.21 -2.43 11.83", "C 1.16 -1.62 12.72", "C 1.71 -2.55 13.80", "F 2.54 -3.50 13.22", "F 0.68 -3.24 14.39", "C 2.51 -1.82 14.92", "F 3.65 -1.31 14.34", "F 1.76 -0.78 15.38", "C 2.92 -2.72 16.15", "F 3.66 -3.77 15.68", "F 1.78 -3.20 16.72", "C 3.74 -1.97 17.27", "F 4.89 -1.50 16.72", "F 3.00 -0.92 17.71", "C 4.10 -2.89 18.50", "F 2.95 -3.38 19.03", "F 4.86 -3.93 18.06", "C 4.88 -2.15 19.65", "F 4.12 -1.11 20.11", "F 6.04 -1.64 19.13", "C 5.25 -3.06 20.87", "F 4.12 -3.60 21.39", "F 6.07 -4.06 20.45", "C 5.99 -2.32 22.04", "F 7.13 -1.73 21.62", "F 5.19 -1.38 22.60", "F 6.30 -3.24 22.98", "H -1.15 0.58 10.44", "H 0.73 -3.28 11.36", "H -0.63 -2.84 12.42", "H 0.62 -0.79 13.21", "H 2.00 -1.20 12.16"]}, "run_times": ["rev-vdW-DF2 relaxation of a molecule in VASP, with the learned potential PET-MAD-S choosing the steps, 3 runs (37 atoms): 749 to 2,086 s each on 32 vCPUs (AMD EPYC).", "single points of a molecule in VASP, in rev-vdW-DF2, optB88-vdW, BEEF-vdW (37 atoms): 1,159 s on 32 vCPUs (AMD EPYC).", "single points of a molecule in VASP, in r²SCAN+rVV10 (37 atoms): 684 s on 32 vCPUs (AMD EPYC).", "rev-vdW-DF2 relaxation of a molecule in VASP, with the learned potential PET-MAD-S choosing the steps (2 atoms): 160 s on 8 vCPUs (AMD EPYC).", "single points of a molecule in VASP, in rev-vdW-DF2, optB88-vdW, BEEF-vdW (2 atoms): 206 s on 8 vCPUs (AMD EPYC).", "single points of a molecule in VASP, in r²SCAN+rVV10 (2 atoms): 183 s on 8 vCPUs (AMD EPYC).", "search over packings with the learned potential PET-MAD-S and D3, 18 runs (28 to 60 atoms): 135 to 847 s each on 16 vCPUs (AMD EPYC, Intel Xeon).", "rev-vdW-DF2 relaxation in VASP, with the learned potential PET-MAD-S choosing the steps, 10 runs (52 to 60 atoms): 3,582 to 17,717 s each on 32 vCPUs (AMD EPYC, Intel Xeon).", "rev-vdW-DF2 relaxation in VASP, with the learned potential PET-MAD-S choosing the steps, 8 runs (16 to 24 atoms): 650 to 2,853 s each on 16 vCPUs (AMD EPYC, Intel Xeon).", "single points in VASP, in rev-vdW-DF2, optB88-vdW, BEEF-vdW, 4 runs (52 to 60 atoms): 2,457 to 3,716 s each on 32 vCPUs (AMD EPYC).", "single points in VASP, in rev-vdW-DF2, optB88-vdW, BEEF-vdW, 4 runs (16 to 24 atoms): 2,645 to 3,120 s each on 16 vCPUs (AMD EPYC, Intel Xeon).", "single points in VASP, in r²SCAN+rVV10, 6 runs (16 to 60 atoms): 1,852 to 9,592 s each on 32 vCPUs (AMD EPYC).", "single points in VASP, in rev-vdW-DF2, with spin, 3 runs (52 to 60 atoms): 728 to 1,287 s each on 32 vCPUs (AMD EPYC, Intel Xeon)."]}